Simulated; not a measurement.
{"series": "Grain boundaries in RhAl (CsCl type): symmetric tilt about [1-10]", "what_changes": "the tilt angle, which is 0° on (001)", "about": "These values are gathered from the members' own records, and the series may have further members that aren't given here. A pair of members is compared in the methods that have both. The methods disagree on it if two put it in opposite orders, each by more than any stated margin, and it's otherwise too close to tell if one is within that margin. Signs are counted likewise. A percentage is null where the mean size is within the margin. Agreement between methods doesn't show that they're right.", "quantities": [{"quantity": "the boundary's energy, in J/m²", "methods_and_checks": [{"for": ["22.8°, Σ51 (117)[1-10] symmetric tilt boundary", "26.5°, Σ19 (116)[1-10] symmetric tilt boundary", "31.6°, Σ27 (115)[1-10] symmetric tilt boundary", "38.9°, Σ9 (114)[1-10] symmetric tilt boundary", "44.0°, Σ57 (227)[1-10] symmetric tilt boundary", "50.5°, Σ11 (113)[1-10] symmetric tilt boundary", "70.5°, Σ3 (112)[1-10] symmetric tilt boundary", "80.6°, Σ43 (335)[1-10] symmetric tilt boundary", "86.6°, Σ17 (223)[1-10] symmetric tilt boundary", "93.4°, Σ17 (334)[1-10] symmetric tilt boundary", "97.0°, Σ57 (445)[1-10] symmetric tilt boundary", "124.1°, Σ41 (443)[1-10] symmetric tilt boundary", "129.5°, Σ11 (332)[1-10] symmetric tilt boundary", "134.0°, Σ59 (553)[1-10] symmetric tilt boundary", "141.1°, Σ9 (221)[1-10] symmetric tilt boundary", "148.4°, Σ27 (552)[1-10] symmetric tilt boundary", "153.5°, Σ19 (331)[1-10] symmetric tilt boundary", "159.9°, Σ33 (441)[1-10] symmetric tilt boundary", "163.9°, Σ51 (551)[1-10] symmetric tilt boundary"], "about": "DFT at 0 K in the DFT code, on the lowest form that a search with potentials found, but for any that was set aside. r²SCAN relaxed it, and PBEsol and RPBE are single points, scaled to their own bulk volumes. The boundary has the crystal's own composition. The parted faces keep the boundary's repeat, with no larger reconstruction, and may keep part of the boundary. A larger repeat or a further search may find a weaker cut. Our energies of conducting compounds' boundaries have no lab check, as we found no usable measurement."}, {"for": ["109.5°, Σ3 (111)[1-10] symmetric tilt boundary"], "about": "DFT at 0 K in the DFT code, on the lowest form that a search with potentials found, but for any that was set aside. r²SCAN relaxed it, and PBEsol and RPBE are single points, scaled to their own bulk volumes. The boundary has the crystal's own composition. The parted faces keep the boundary's repeat, or a small multiple of it, with no larger reconstruction, and may keep part of the boundary. A larger repeat or a further search may find a weaker cut. Our energies of conducting compounds' boundaries have no lab check, as we found no usable measurement."}], "members": [{"member": "22.8°, Σ51 (117)[1-10] symmetric tilt boundary", "r²SCAN": 1.336, "PBEsol": 1.297, "RPBE": 1.124}, {"member": "26.5°, Σ19 (116)[1-10] symmetric tilt boundary", "r²SCAN": 1.341, "PBEsol": 1.302, "RPBE": 1.125}, {"member": "31.6°, Σ27 (115)[1-10] symmetric tilt boundary", "r²SCAN": 1.469, "PBEsol": 1.426, "RPBE": 1.231}, {"member": "38.9°, Σ9 (114)[1-10] symmetric tilt boundary", "r²SCAN": 1.403, "PBEsol": 1.36, "RPBE": 1.171}, {"member": "44.0°, Σ57 (227)[1-10] symmetric tilt boundary", "r²SCAN": 1.561, "PBEsol": 1.51, "RPBE": 1.317}, {"member": "50.5°, Σ11 (113)[1-10] symmetric tilt boundary", "r²SCAN": 1.49, "PBEsol": 1.437, "RPBE": 1.27}, {"member": "70.5°, Σ3 (112)[1-10] symmetric tilt boundary", "r²SCAN": 0.646, "PBEsol": 0.606, "RPBE": 0.536}, {"member": "80.6°, Σ43 (335)[1-10] symmetric tilt boundary", "r²SCAN": 1.456, "PBEsol": 1.42, "RPBE": 1.239}, {"member": "86.6°, Σ17 (223)[1-10] symmetric tilt boundary", "r²SCAN": 1.619, "PBEsol": 1.599, "RPBE": 1.391}, {"member": "93.4°, Σ17 (334)[1-10] symmetric tilt boundary", "note": "Few or none of the search's random starts led straight to this form, so a lower one may well exist.", "r²SCAN": 1.72, "PBEsol": 1.706, "RPBE": 1.476}, {"member": "97.0°, Σ57 (445)[1-10] symmetric tilt boundary", "note": "Few or none of the search's random starts led straight to this form, so a lower one may well exist.", "r²SCAN": 1.703, "PBEsol": 1.698, "RPBE": 1.463}, {"member": "109.5°, Σ3 (111)[1-10] symmetric tilt boundary", "r²SCAN": 1.666, "PBEsol": 1.71, "RPBE": 1.452}, {"member": "124.1°, Σ41 (443)[1-10] symmetric tilt boundary", "note": "Few or none of the search's random starts led straight to this form, so a lower one may well exist.", "r²SCAN": 1.682, "PBEsol": 1.619, "RPBE": 1.426}, {"member": "129.5°, Σ11 (332)[1-10] symmetric tilt boundary", "r²SCAN": 1.526, "PBEsol": 1.524, "RPBE": 1.316}, {"member": "134.0°, Σ59 (553)[1-10] symmetric tilt boundary", "r²SCAN": 1.611, "PBEsol": 1.574, "RPBE": 1.361}, {"member": "141.1°, Σ9 (221)[1-10] symmetric tilt boundary", "r²SCAN": 1.574, "PBEsol": 1.506, "RPBE": 1.317}, {"member": "148.4°, Σ27 (552)[1-10] symmetric tilt boundary", "r²SCAN": 1.697, "PBEsol": 1.656, "RPBE": 1.436}, {"member": "153.5°, Σ19 (331)[1-10] symmetric tilt boundary", "r²SCAN": 1.696, "PBEsol": 1.669, "RPBE": 1.444}, {"member": "159.9°, Σ33 (441)[1-10] symmetric tilt boundary", "r²SCAN": 1.609, "PBEsol": 1.581, "RPBE": 1.367}, {"member": "163.9°, Σ51 (551)[1-10] symmetric tilt boundary", "r²SCAN": 1.497, "PBEsol": 1.47, "RPBE": 1.276}], "agreement": {"margin": 0.02, "all methods": {"on_each_member's_sign": {"agree": 20, "disagree": 0}, "on_each_pair's_order": {"agree": 167, "disagree": 2, "too_close_to_tell": 21}}, "PBEsol against r²SCAN": {"on_each_member's_sign": {"agree": 20, "disagree": 0}, "on_each_pair's_order": {"agree": 167, "disagree": 2, "too_close_to_tell": 21}, "mean_difference": -0.0316, "mean_absolute_difference_as_percent_of_the_mean_size": 2.4, "mean_absolute_difference_in_changes_between_members_as_percent_of_their_mean_size": 11.8}, "RPBE against r²SCAN": {"on_each_member's_sign": {"agree": 20, "disagree": 0}, "on_each_pair's_order": {"agree": 171, "disagree": 0, "too_close_to_tell": 19}, "mean_difference": -0.228, "mean_absolute_difference_as_percent_of_the_mean_size": 15.1, "mean_absolute_difference_in_changes_between_members_as_percent_of_their_mean_size": 13.8}}}, {"quantity": "the work of separation, in J/m²", "methods_and_checks": [{"for": ["22.8°, Σ51 (117)[1-10] symmetric tilt boundary", "26.5°, Σ19 (116)[1-10] symmetric tilt boundary", "31.6°, Σ27 (115)[1-10] symmetric tilt boundary", "38.9°, Σ9 (114)[1-10] symmetric tilt boundary", "44.0°, Σ57 (227)[1-10] symmetric tilt boundary", "50.5°, Σ11 (113)[1-10] symmetric tilt boundary", "70.5°, Σ3 (112)[1-10] symmetric tilt boundary", "80.6°, Σ43 (335)[1-10] symmetric tilt boundary", "86.6°, Σ17 (223)[1-10] symmetric tilt boundary", "93.4°, Σ17 (334)[1-10] symmetric tilt boundary", "97.0°, Σ57 (445)[1-10] symmetric tilt boundary", "124.1°, Σ41 (443)[1-10] symmetric tilt boundary", "129.5°, Σ11 (332)[1-10] symmetric tilt boundary", "134.0°, Σ59 (553)[1-10] symmetric tilt boundary", "141.1°, Σ9 (221)[1-10] symmetric tilt boundary", "148.4°, Σ27 (552)[1-10] symmetric tilt boundary", "153.5°, Σ19 (331)[1-10] symmetric tilt boundary", "159.9°, Σ33 (441)[1-10] symmetric tilt boundary", "163.9°, Σ51 (551)[1-10] symmetric tilt boundary"], "about": "DFT at 0 K in the DFT code, on the lowest form that a search with potentials found, but for any that was set aside. r²SCAN relaxed it, and PBEsol and RPBE are single points, scaled to their own bulk volumes. The boundary has the crystal's own composition. The parted faces keep the boundary's repeat, with no larger reconstruction, and may keep part of the boundary. A larger repeat or a further search may find a weaker cut. Our energies of conducting compounds' boundaries have no lab check, as we found no usable measurement."}, {"for": ["109.5°, Σ3 (111)[1-10] symmetric tilt boundary"], "about": "DFT at 0 K in the DFT code, on the lowest form that a search with potentials found, but for any that was set aside. r²SCAN relaxed it, and PBEsol and RPBE are single points, scaled to their own bulk volumes. The boundary has the crystal's own composition. The parted faces keep the boundary's repeat, or a small multiple of it, with no larger reconstruction, and may keep part of the boundary. A larger repeat or a further search may find a weaker cut. Our energies of conducting compounds' boundaries have no lab check, as we found no usable measurement."}], "members": [{"member": "22.8°, Σ51 (117)[1-10] symmetric tilt boundary", "r²SCAN": 3.69, "PBEsol": 3.91, "RPBE": 3.06}, {"member": "26.5°, Σ19 (116)[1-10] symmetric tilt boundary", "r²SCAN": 3.67, "PBEsol": 3.88, "RPBE": 3.05}, {"member": "31.6°, Σ27 (115)[1-10] symmetric tilt boundary", "r²SCAN": 3.57, "PBEsol": 3.8, "RPBE": 2.97}, {"member": "38.9°, Σ9 (114)[1-10] symmetric tilt boundary", "r²SCAN": 3.68, "PBEsol": 3.92, "RPBE": 3.06}, {"member": "44.0°, Σ57 (227)[1-10] symmetric tilt boundary", "r²SCAN": 3.38, "PBEsol": 3.61, "RPBE": 2.78}, {"member": "50.5°, Σ11 (113)[1-10] symmetric tilt boundary", "r²SCAN": 3.4, "PBEsol": 3.64, "RPBE": 2.78}, {"member": "70.5°, Σ3 (112)[1-10] symmetric tilt boundary", "r²SCAN": 3.93, "PBEsol": 4.13, "RPBE": 3.22}, {"member": "80.6°, Σ43 (335)[1-10] symmetric tilt boundary", "r²SCAN": 3.28, "PBEsol": 3.48, "RPBE": 2.66}, {"member": "86.6°, Σ17 (223)[1-10] symmetric tilt boundary", "r²SCAN": 3.19, "PBEsol": 3.36, "RPBE": 2.57}, {"member": "93.4°, Σ17 (334)[1-10] symmetric tilt boundary", "note": "Few or none of the search's random starts led straight to this form, so a lower one may well exist.", "r²SCAN": 3.11, "PBEsol": 3.28, "RPBE": 2.5}, {"member": "97.0°, Σ57 (445)[1-10] symmetric tilt boundary", "note": "Few or none of the search's random starts led straight to this form, so a lower one may well exist.", "r²SCAN": 3.16, "PBEsol": 3.32, "RPBE": 2.55}, {"member": "109.5°, Σ3 (111)[1-10] symmetric tilt boundary", "r²SCAN": 3.17, "PBEsol": 3.27, "RPBE": 2.52}, {"member": "124.1°, Σ41 (443)[1-10] symmetric tilt boundary", "note": "Few or none of the search's random starts led straight to this form, so a lower one may well exist.", "r²SCAN": 3.12, "PBEsol": 3.34, "RPBE": 2.53}, {"member": "129.5°, Σ11 (332)[1-10] symmetric tilt boundary", "r²SCAN": 3.29, "PBEsol": 3.45, "RPBE": 2.64}, {"member": "134.0°, Σ59 (553)[1-10] symmetric tilt boundary", "r²SCAN": 3.16, "PBEsol": 3.35, "RPBE": 2.56}, {"member": "141.1°, Σ9 (221)[1-10] symmetric tilt boundary", "r²SCAN": 3.14, "PBEsol": 3.36, "RPBE": 2.56}, {"member": "148.4°, Σ27 (552)[1-10] symmetric tilt boundary", "r²SCAN": 2.89, "PBEsol": 3.08, "RPBE": 2.33}, {"member": "153.5°, Σ19 (331)[1-10] symmetric tilt boundary", "r²SCAN": 2.85, "PBEsol": 3.02, "RPBE": 2.3}, {"member": "159.9°, Σ33 (441)[1-10] symmetric tilt boundary", "r²SCAN": 2.86, "PBEsol": 3.03, "RPBE": 2.3}, {"member": "163.9°, Σ51 (551)[1-10] symmetric tilt boundary", "r²SCAN": 2.89, "PBEsol": 3.05, "RPBE": 2.33}], "agreement": {"margin": 0.04, "all methods": {"on_each_member's_sign": {"agree": 20, "disagree": 0}, "on_each_pair's_order": {"agree": 160, "disagree": 1, "too_close_to_tell": 29}}, "PBEsol against r²SCAN": {"on_each_member's_sign": {"agree": 20, "disagree": 0}, "on_each_pair's_order": {"agree": 160, "disagree": 1, "too_close_to_tell": 29}, "mean_difference": 0.192, "mean_absolute_difference_as_percent_of_the_mean_size": 5.9, "mean_absolute_difference_in_changes_between_members_as_percent_of_their_mean_size": 11.3}, "RPBE against r²SCAN": {"on_each_member's_sign": {"agree": 20, "disagree": 0}, "on_each_pair's_order": {"agree": 161, "disagree": 0, "too_close_to_tell": 29}, "mean_difference": -0.608, "mean_absolute_difference_as_percent_of_the_mean_size": 18.6, "mean_absolute_difference_in_changes_between_members_as_percent_of_their_mean_size": 11.7}}}, {"quantity": "the excess volume, in Å³/Å²", "methods_and_checks": [{"for": ["22.8°, Σ51 (117)[1-10] symmetric tilt boundary", "26.5°, Σ19 (116)[1-10] symmetric tilt boundary", "31.6°, Σ27 (115)[1-10] symmetric tilt boundary", "38.9°, Σ9 (114)[1-10] symmetric tilt boundary", "44.0°, Σ57 (227)[1-10] symmetric tilt boundary", "50.5°, Σ11 (113)[1-10] symmetric tilt boundary", "70.5°, Σ3 (112)[1-10] symmetric tilt boundary", "80.6°, Σ43 (335)[1-10] symmetric tilt boundary", "86.6°, Σ17 (223)[1-10] symmetric tilt boundary", "93.4°, Σ17 (334)[1-10] symmetric tilt boundary", "97.0°, Σ57 (445)[1-10] symmetric tilt boundary", "124.1°, Σ41 (443)[1-10] symmetric tilt boundary", "129.5°, Σ11 (332)[1-10] symmetric tilt boundary", "134.0°, Σ59 (553)[1-10] symmetric tilt boundary", "141.1°, Σ9 (221)[1-10] symmetric tilt boundary", "148.4°, Σ27 (552)[1-10] symmetric tilt boundary", "153.5°, Σ19 (331)[1-10] symmetric tilt boundary", "159.9°, Σ33 (441)[1-10] symmetric tilt boundary", "163.9°, Σ51 (551)[1-10] symmetric tilt boundary"], "about": "DFT at 0 K in the DFT code, on the lowest form that a search with potentials found, but for any that was set aside. r²SCAN relaxed it, and PBEsol and RPBE are single points, scaled to their own bulk volumes. The boundary has the crystal's own composition. The parted faces keep the boundary's repeat, with no larger reconstruction, and may keep part of the boundary. A larger repeat or a further search may find a weaker cut. Our energies of conducting compounds' boundaries have no lab check, as we found no usable measurement."}, {"for": ["109.5°, Σ3 (111)[1-10] symmetric tilt boundary"], "about": "DFT at 0 K in the DFT code, on the lowest form that a search with potentials found, but for any that was set aside. r²SCAN relaxed it, and PBEsol and RPBE are single points, scaled to their own bulk volumes. The boundary has the crystal's own composition. The parted faces keep the boundary's repeat, or a small multiple of it, with no larger reconstruction, and may keep part of the boundary. A larger repeat or a further search may find a weaker cut. Our energies of conducting compounds' boundaries have no lab check, as we found no usable measurement."}], "members": [{"member": "22.8°, Σ51 (117)[1-10] symmetric tilt boundary", "r²SCAN": 0.36}, {"member": "26.5°, Σ19 (116)[1-10] symmetric tilt boundary", "r²SCAN": 0.39}, {"member": "31.6°, Σ27 (115)[1-10] symmetric tilt boundary", "r²SCAN": 0.41}, {"member": "38.9°, Σ9 (114)[1-10] symmetric tilt boundary", "r²SCAN": 0.42}, {"member": "44.0°, Σ57 (227)[1-10] symmetric tilt boundary", "r²SCAN": 0.43}, {"member": "50.5°, Σ11 (113)[1-10] symmetric tilt boundary", "r²SCAN": 0.4}, {"member": "70.5°, Σ3 (112)[1-10] symmetric tilt boundary", "r²SCAN": 0.18}, {"member": "80.6°, Σ43 (335)[1-10] symmetric tilt boundary", "r²SCAN": 0.33}, {"member": "86.6°, Σ17 (223)[1-10] symmetric tilt boundary", "r²SCAN": 0.38}, {"member": "93.4°, Σ17 (334)[1-10] symmetric tilt boundary", "note": "Few or none of the search's random starts led straight to this form, so a lower one may well exist.", "r²SCAN": 0.36}, {"member": "97.0°, Σ57 (445)[1-10] symmetric tilt boundary", "note": "Few or none of the search's random starts led straight to this form, so a lower one may well exist.", "r²SCAN": 0.39}, {"member": "109.5°, Σ3 (111)[1-10] symmetric tilt boundary", "r²SCAN": 0.4}, {"member": "124.1°, Σ41 (443)[1-10] symmetric tilt boundary", "note": "Few or none of the search's random starts led straight to this form, so a lower one may well exist.", "r²SCAN": 0.51}, {"member": "129.5°, Σ11 (332)[1-10] symmetric tilt boundary", "r²SCAN": 0.34}, {"member": "134.0°, Σ59 (553)[1-10] symmetric tilt boundary", "r²SCAN": 0.46}, {"member": "141.1°, Σ9 (221)[1-10] symmetric tilt boundary", "r²SCAN": 0.45}, {"member": "148.4°, Σ27 (552)[1-10] symmetric tilt boundary", "r²SCAN": 0.44}, {"member": "153.5°, Σ19 (331)[1-10] symmetric tilt boundary", "r²SCAN": 0.45}, {"member": "159.9°, Σ33 (441)[1-10] symmetric tilt boundary", "r²SCAN": 0.42}, {"member": "163.9°, Σ51 (551)[1-10] symmetric tilt boundary", "r²SCAN": 0.38}]}]}